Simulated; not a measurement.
{"property": "local vibrational modes of a defect", "host": "wurtzite GaN", "formula": "GaN", "defect": "As on a site of N paired with P on a site of N", "symbol": "As_N–P_N", "charge": "+2", "space_group_of_the_host": "P6_3mc", "series": ["Local modes of P on a site of N paired with another defect, in wurtzite GaN", "Local modes of As_N–P_N in wurtzite GaN, by charge", "Local modes of As_N–P_N(+2) across hosts"], "method": "Every value is calculated by DFT, and not measured, in the plane-wave PAW program VASP 6.6.1, and is in the meta-GGA r²SCAN unless it's under another method's name. The cell has 72 sites, on the lattice of r²SCAN in our DFT code, with one mean-value k-point, a cutoff of 500 eV and the PAW files As_GW, Ga_d_GW, N_GW_new and P_GW. Its charge has a uniform background, and its forces no correction for that. Each run began with a rough one in PBEsol, from neutral atoms, whose mismatch in charge can set off a BRMIX warning there. The form and spin that it starts from were the lowest at this charge in HSE06, in a search of many sites, shapes and spins in our DFT code, on an earlier build, in which this charge is stable for some Fermi levels. That leaves out states whose carrier spreads into the host's bands. Such a search misses a lower form in about 4% of cases. r²SCAN relaxed that start, and moved the light atom (P#1) by ±0.02 Å along three axes. The other force constants began as the perfect supercell's in r²SCAN, with guessed springs for new bonds. Those that a local mode needs were then calculated, by further moves along it, until at least 95% of it lay along calculated moves. That analysis is by our own code. To compare methods, the screened hybrid HSE06 and the GGAs PBEsol and RPBE were each set to relax the defect in that cell, and to move it there along the highest of those modes, up to three (only the highest of a degenerate set), allowing for a small change in their shape. All keep that one lattice. Each method's own would change its values. There is no dispersion term, spin–orbit coupling, temperature or zero-point expansion of the lattice.", "lab_check": "For modes of heavier atoms, r²SCAN passed a check against 45 measured lines in semiconductors, with none in an oxide. It found no mode for one. Its harmonic values of the rest were 2.0% off on average and 9% at worst, and its changes between defects in one host were 8% off, with the right sign in 269 of the 270 that were over 3%. HSE06 was about 2% off, and PBEsol and RPBE 3 to 4% too low. Over both H and heavier atoms, 45 isotope shifts were 4.6% off. Most of the measured lines were read in abstracts, reviews and tables, and no mode in a gap of the host's bands was among them.", "known_error": "In 95 defects in oxides, nitrides and other crystals with wide gaps, a cell of about twice this size changed local modes by 0.5% on average and 2.6% at most, but for one that relaxed otherwise. A 2×2×2 k-mesh changed those of about 120 defects by 0.2% on average and 3% at most. Harder PAW files at 950 eV changed 115 defects' modes by 0.5% on average and 7% at most. Moving every atom changed three defects' by at most 0.2%. A mode near a band's edge can count as local in one cell and not in another, and one can be missed if it's weakly localised, above all in a gap, or if it lies mostly on a displaced neighbour. Under 1,000 cm⁻¹ HSE06's values, which come from its forces, are now and then rough. ", "definitions": "A local mode here lies outside the perfect crystal's phonon bands (over 1% above their top, or in a gap and 2.5% clear of them), and has at least 30% of its kinetic energy on the light atoms and their neighbours. The defect's other atoms may have modes of their own, which are given apart, and only where they were calculated and lie over 2% above the bands. The point group is that of the atoms within about 3 Å of the defect, to 0.05 Å. Modes that it makes degenerate are given as one, at their mean, since the cell's shape and its k-points can split them, and can lower the point group too. Wavenumbers are harmonic unless they're called anharmonic, and are for each element's commonest isotope. Whether a mode shows in infrared absorption or Raman scattering isn't calculated. A light atom's force constants and own wavenumbers are with every other atom held, along its three principal axes, and aren't lines of a spectrum. Its quartiles are those of the wavenumbers among which its kinetic energy along that axis is shared once all atoms move. Inside the host's bands these are rough, since they rest mostly on the perfect crystal's force constants, and are no sharp lines. A small v is a vacancy.", "structure_in_r²SCAN": {"shape": "One As lies 0.37 Å from a 4-fold site of N, with 4 Ga at 2.30 to 2.51 Å and 1 P at 2.46 Å. One P lies 0.38 Å from a 4-fold site of N, with 4 Ga at 2.25 to 2.46 Å and 1 As at 2.46 Å. Those two atoms are 2.46 Å apart.", "point_group": "C1", "atoms_Å": {"P#1": "0.000 0.000 0.000", "Ga#2": "0.331 -2.066 0.817", "Ga#3": "-1.161 1.554 1.142", "Ga#4": "0.340 0.066 -2.230", "As#5": "-2.462 0.016 -0.018", "Ga#6": "2.053 1.109 0.794"}, "largest_force_left_eV/Å": 0.004}, "electrons_in_r²SCAN": {"net_spin_μB": 0, "least_gap_within_one_spin_at_the_k_point_eV": 1.72, "energies_of_other_net_spins_above_it_unrelaxed_eV": {"2 μB": 1.67}}, "top_of_the_host's_phonon_bands_in_r²SCAN": "742 cm⁻¹, from the force constants of a perfect cell of 156 sites. Those lack the long-range field of the longest longitudinal optical waves, which may lie higher, or in a gap. Without that field a gap among the optical bands can also close, and a mode in it then isn't listed.", "local_modes": [{"r²SCAN_wavenumber_cm⁻¹": 462, "degeneracy": 1, "lies": "in the gap between the host's phonon bands, from 342 to 538 cm⁻¹", "shares_of_its_kinetic_energy": {"P#1": 0.74, "Ga#3": 0.13, "Ga#2": 0.04, "Ga#4": 0.03}, "moves_for_a_longest_of_1": {"P#1": "0.40 -0.79 -0.47", "Ga#2": "-0.02 0.16 -0.04", "Ga#3": "-0.07 0.22 0.16", "Ga#4": "-0.02 0.02 0.12", "As#5": "-0.08 -0.04 -0.03"}, "changes_of_bonds_with_those_moves": {"P#1–Ga#2": -0.78, "P#1–Ga#3": 1.25, "P#1–Ga#4": -0.62, "P#1–As#5": 0.48, "P#1–Ga#6": 0.21}, "direction_of_P#1's_move": "62° from the c axis", "by_method_cm⁻¹": {"r²SCAN": 462, "HSE06": 464, "PBEsol": 449, "RPBE": 457, "r²SCAN on a shifted 2×2×2 k-mesh": 462}, "methods'_range_as_%_of_their_mean": 3.1}, {"r²SCAN_wavenumber_cm⁻¹": 448, "degeneracy": 1, "lies": "in the gap between the host's phonon bands, from 342 to 538 cm⁻¹", "shares_of_its_kinetic_energy": {"P#1": 0.77, "Ga#2": 0.1, "Ga#4": 0.1}, "moves_for_a_longest_of_1": {"P#1": "-0.01 -0.52 0.85", "Ga#2": "-0.02 0.21 -0.11", "Ga#4": "0.02 0.02 -0.24"}, "changes_of_bonds_with_those_moves": {"P#1–Ga#2": -1.03, "P#1–Ga#3": -0.11, "P#1–Ga#4": 1.1}, "direction_of_P#1's_move": "31° from the c axis", "by_method_cm⁻¹": {"r²SCAN": 448, "HSE06": 447, "PBEsol": 436, "RPBE": 443, "r²SCAN on a shifted 2×2×2 k-mesh": 449}, "methods'_range_as_%_of_their_mean": 2.6}], "light_atoms_in_r²SCAN": [{"atom": "P#1", "neighbours_Å": {"Ga#2": 2.246, "Ga#3": 2.251, "Ga#4": 2.257, "As#5": 2.462, "Ga#6": 2.465}, "principal_axes": [{"axis": "-0.37 0.74 0.56", "force_constant_eV/Å²": 20.7, "own_wavenumber_cm⁻¹": 427, "quartiles_cm⁻¹": [460, 460, 460]}, {"axis": "-0.03 0.59 -0.81", "force_constant_eV/Å²": 19.4, "own_wavenumber_cm⁻¹": 413, "quartiles_cm⁻¹": [450, 450, 450]}, {"axis": "0.93 0.32 0.19", "force_constant_eV/Å²": 8.09, "own_wavenumber_cm⁻¹": 267, "quartiles_cm⁻¹": [220, 260, 300]}]}], "bonds_by_method_Å": {"mean from P#1 to Ga#2, Ga#3 and Ga#4": {"r²SCAN": 2.251, "HSE06": 2.259, "PBEsol": 2.254, "RPBE": 2.255, "r²SCAN on a shifted 2×2×2 k-mesh": 2.252}}, "host_crystal": {"primitive_cell_Å": ["3.1839 0.0000 0.0000", "-1.5920 2.7574 0.0000", "0.0000 0.0000 5.1846"], "supercell_matrices": {"72 sites": [[-2, 1, 1], [2, -1, 1], [3, 3, 1]]}}, "run_times": ["r²SCAN relaxation, force constants and local modes, in VASP, in the small cell (72 atoms): 3,403 s on 16 vCPUs (AMD EPYC).", "HSE06 relaxation and displacements, in VASP, in the small cell (72 atoms): 2,225 s on 32 vCPUs (AMD EPYC).", "PBEsol relaxation and displacements, in VASP, in the small cell (72 atoms): 466 s on 16 vCPUs (AMD EPYC).", "RPBE relaxation and displacements, in VASP, in the small cell (72 atoms): 580 s on 16 vCPUs (AMD EPYC).", "r²SCAN relaxation and displacements, in VASP, in the small cell, on a 2×2×2 k-mesh (72 atoms): 2,185 s on 16 vCPUs (Intel Xeon).", "r²SCAN single point at another spin, in VASP, in the small cell (72 atoms): 283 s on 16 vCPUs (AMD EPYC)."]}